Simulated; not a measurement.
{"formula": "AgTa2S4", "space_group": "P3m1", "property": "plasma frequency and Fermi velocity", "method": {"name": "r²SCAN+rVV10", "program": "The DFT code and BoltzTraP2 26.3.1", "known_error": "In our tests on 28 metals, its plasma frequencies missed the measured ones by 13% in the median and were mostly too high, most of all in the magnets Fe and FeSn, at 1.7 and 2.6 times the measured."}, "notes": ["BoltzTraP2 interpolated the bands from 483 irreducible k-points. The sums over the Fermi surface are at 300 K, without spin–orbit coupling. The plasma frequency is Drude's, unscreened. All electrons are taken to have one mean free path λ, which isn't calculated. Correlations that make electrons heavier are left out."], "caution": "The crystal's structure or ground state is in some doubt; see the notes after the results.", "structure": {"cell": {"a": 3.347, "c": 13.443}, "sites": [["Ag", "1a", 0, 0, 0], ["Ta", "1a", 0, 0, 0.2555], ["Ta", "1b", "1/3", "2/3", 0.7059], ["S", "1a", 0, 0, 0.5936], ["S", "1a", 0, 0, 0.8214], ["S", "1b", "1/3", "2/3", 0.1385], ["S", "1b", "1/3", "2/3", 0.3679]], "relaxed_in": "r²SCAN+rVV10", "starting_structure": "a guess, made by putting other elements into another crystal's structure, and relaxing or resizing it with learned potentials"}, "values": {"plasma_frequency_eV": 2.55, "rms_fermi_velocity_1e5_m_per_s": 3.68, "resistivity_times_mean_free_path_1e-16_ohm_m2": 28.2, "lowest_plasma_frequency_eV": 0.61, "highest_plasma_frequency_eV": 3.1, "resistivity_times_mean_free_path_along_best_axis_1e-16_ohm_m2": 19.2, "resistivity_times_mean_free_path_along_worst_axis_1e-16_ohm_m2": 387}, "ground_state": {"method": "r²SCAN+rVV10", "program": "dft", "energy_above_hull_meV_per_atom": 24, "magnetic_order": "none"}, "notes_on_the_results": {"notes": ["The plasma frequency is 3.10 eV in the ab plane and 0.61 along c, with a root mean square of 2.55. On their own k-mesh, these sums have 0.34 states per eV and atom at the Fermi level.", "The resistivity times λ is 19.2 × 10⁻¹⁶ Ω m² in the ab plane and 387 along c, with a harmonic mean of 28.2.", "The remaining notes are on the crystal's structure and ground state.", "Learned potentials relaxed some other structures of this formula and put them higher, and DFT didn't calculate them, so one may still be lower."]}, "run_times": {"this_property": ["r²SCAN+rVV10 single point with band energies (7 atoms, 432 k-points, bands at 88 k-points): 18 s on 4 vCPUs (AMD EPYC).", "r²SCAN+rVV10 single point with band energies, 4 runs (7 atoms, 432 k-points): from 7 s (bands at 181 k-points) to 13 s (bands at 483 k-points) on 16 vCPUs (AMD EPYC), summing to 42 s.", "BoltzTraP2, band interpolation and Boltzmann transport, 3 runs (7 atoms, 2 bands): from 2 s (181 irreducible k-points) to 4 s (483 irreducible k-points) on 4 vCPUs (AMD EPYC), summing to 9 s.", "Together these used 13 vCPU-minutes."]}}